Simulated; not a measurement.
{"material": "P-6m2 WN(0001) on I4₁/amd SrCu₂O₂(100)", "family": "metals on semiconductors and insulators", "design": {"substrate": "SrCu2O2", "film": "WN", "fit": 1}, "method": "One abrupt interface between two stoichiometric slabs in vacuum, at 0 K, with the film strained to the substrate. Indices are on the axes of each space group's standard setting. Each crystal was relaxed beforehand in r²SCAN+rVV10 in VASP. The learned potential PET-MAD ranked its faces and endings, and with D3 chose the arrangement, and but for magnetic metals and some other magnets set the film's thinning and inner displacements and each slab's far face, which DFT holds as they are. r²SCAN+rVV10 in our DFT code (PAW, 480 eV, dipole correction) relaxed up to 6 Å on each side of the interface, and the same atoms of each slab alone, for up to three pairs of endings. The values are those of the pair with the highest work of separation less the cost of its two cuts, which is the potential's less what the bare slabs gain in DFT. Band edges are those of the unstrained bulk crystals in HSE06, plus any spin–orbit shift from r²SCAN in VASP, lined up by the atoms' potentials in each slab's middle, and followed to the interface along any field there.", "check_against_measurements": {"summary": "The barriers were compared with published measurements on 249 pairs, whatever face was measured and with a pair's two barriers related by its measured gap, and were 0.45 eV off for electrons and 0.53 for holes (root mean square), with the largest misses on wide gaps. Their differences between two substrates under one metal beat predicting none, though for electrons only narrowly without the gaps of over 5 eV, but those between two metals on one substrate didn't: they were 0.44 eV off against 0.38, though 70% of those measured at 0.2 eV or more had the right sign. The works were compared with those of 62 pairs, mostly from liquid drops on ceramics or glass and then raised by 28% (the median by which the solid metals' calculated surface energies exceed their liquids' measured surface tensions), and were 0.76 J/m² too high on average, most of all on nitrides, SiC and diamond, and their differences were worse than predicting none (1.04 against 0.54 J/m²). The dipole is unchecked. Where two metals' barriers were calculated to differ by 0.65 eV or more, the measured difference was typically a third of that, so a ranking of metals is the calculation's, and may not hold in real contacts. The 25 electron barriers that were calculated at 0.6 eV or less, with 1.5 eV or more for holes, were 0.5 eV too low on average. About a fifth of the library was added after this comparison: most of its magnets, ordered alloys and semimetals, every crystal of over 24 atoms, and those with Pr, Nd or a noble gas. Eleven electron barriers with those metals, seven of them Cr's, were then 0.77 eV off, or 0.43 without Cr on BN, which was 2.2 eV too low. Three more were stopped unfinished.", "properties": {"electron barrier": {"bar": "missed, with an error in a change of substrate of 0.63 eV, against a bar of 0.40 and 1.31 for predicting no change", "least_change_taken_as_resolved": "0.65 eV"}, "hole barrier": {"bar": "missed, with an error in a change of substrate of 0.80 eV, against a bar of 0.40 and 1.71 for predicting no change", "least_change_taken_as_resolved": "0.8 eV"}}, "failed": {"a barrier's change between two metals on one substrate": "an error of 0.44 eV, against a bar of 0.40 and 0.38 for predicting no change", "work of separation": "an error in a change of 1.04 J/m², against a bar of 0.45 and 0.54 for predicting no change"}}, "known_limit": "Against measurements of liquid metals on crystals with a gap, this method's works of separation did worse than predicting no change. They are those of ideal, clean faces, and can be many times the measured ones, above all on diamond, SiC and nitrides. Our DFT code often warns that a k-mesh, which is shifted off Γ, lacks the crystal's symmetry. For 107 bulk crystals with that warning, the HSE06 gaps were within 0.1 eV of VASP's. Its effect on the slabs is untested.", "warnings": ["Nothing tests how far the two crystals would react in time, or whether this interface could be grown. Other faces, endings or oxygen contents can give very different values."], "caution": "Some of these results are doubtful; see the notes after them.", "substrate": {"formula": "SrCu2O2", "space_group": "I4_1/amd", "lattice_lengths_A": [5.418, 5.418, 9.833], "face": "(100)", "cells_in_the_ending": 1, "outer_planes_before_relaxing": "Cu, Sr₂Cu₂O₄ at 1.4 Å, Cu₂ at 2.7 Å (the cut goes through a plane of Cu₂, and leaves it partly filled, with Cu)", "on_the_relaxed_bare_face": "each element's outermost atom lies at a depth of 0.0 Å for Cu, 0.4 Å for O and 0.5 Å for Sr", "hse06_gap_eV": 3.09, "r2scan_rvv10_gap_without_spin_orbit_coupling_eV": 2.03, "spin_orbit_coupling_included": true, "bare_ionisation_energy_eV": 4.73, "bare_electron_affinity_eV": 1.64}, "film": {"formula": "WN", "space_group": "P-6m2", "lattice_lengths_A": [2.845, 2.845, 2.888], "face": "(0001)", "cells_in_the_ending": 1, "outer_planes_before_relaxing": "W, N at 1.4 Å, W at 2.9 Å", "on_the_relaxed_bare_face": "each element's outermost atom lies at a depth of 0.0 Å for W and 1.5 Å for N", "note": "The lattice lengths are the unstrained crystal's, and the bare levels the strained film's.", "bare_work_function_eV": 5.35}, "fit": "8 cells of WN(0001) on 1 of SrCu₂O₂(100), with [1-210] along [010], in 53.3 Å² and 134 atoms; the film is strained by −0.2% and −4.8% in the plane and +1.9% along its normal", "values": {"electron_barrier_eV": 1.88, "hole_barrier_eV": 1.22, "work_of_separation_J_per_m2": 2.64, "shortest_distance_across_A": 1.83, "interface_dipole_eV": 1.84}, "standard_errors": {}, "definitions": {"electron_barrier_eV": "The substrate's conduction edge less the Fermi level.", "hole_barrier_eV": "The Fermi level less the substrate's valence edge.", "work_of_separation_J_per_m2": "The energy to part the interface into two relaxed slabs, with the film still strained.", "shortest_distance_across_A": "The shortest distance between an atom of the substrate and one of the film.", "interface_dipole_eV": "How far joining raises the film's levels against the substrate's, from where a common vacuum level puts them."}, "search": ["the learned potential PET-MAD, with D3's dispersion, relaxed 32 placings of 2 pairs of endings, and has a work of separation of 2.62 J/m² for this one", "SrCu₂O₂ ends, before relaxing and in one cell of its face, in Cu, Sr₂Cu₂O₄ at 1.4 Å, Cu₂ at 2.7 Å (the cut goes through a plane of Cu₂, and leaves it partly filled, with Cu)", "WN ends, before relaxing and in one cell of its face, in W, N at 1.4 Å, W at 2.9 Å"], "other_endings": ["in the same DFT with WN ending in N, W at 1.4 Å, N at 2.9 Å, which ranks 0.60 J/m² behind: electron barrier 2.22 eV, hole barrier 0.88 eV, dipole +3.42 eV and work of separation 2.03 J/m², with a bare work function of 7.27 eV for WN and N–Cu nearest across (its joined cell's furthest atom, of Cu, moved 0.83 Å; less sure, for charge in r²SCAN's own bands)"], "bonding": "shortest distance across 1.83 Å (W–O, the film's atom first); contacts within 1.17 times their covalent radii and 0.7 Å of both atoms' shortest: W–O 1.9 per nm² at 1.83 Å, W–Cu 16.9 per nm² at 2.49–2.77 Å, W–Sr 1.9 per nm² at 3.25 Å", "structure": {"cell_A": [[5.418, 0.0, 0.0], [0.0, 9.833, 0.0], [0.0, 0.0, 43.2]], "symbols": "Cu Sr Sr Cu Cu O O O O Cu Cu Sr Sr Cu Cu O O O O Cu Cu Sr Sr Cu Cu O O O O Cu Cu Sr Sr Cu Cu O O O O Cu Cu Sr Sr Cu Cu O O O O Cu Cu Sr Sr Cu Cu O O O O Cu Cu Sr Sr Cu Cu O O O O Cu N W N W N W N W N W N W N W N W N W N W N W N W N W N W N W N W N W N W N W N W N W N W N W N W N W N W N W N W N W N W N W N W", "substrate_atoms": 70, "positions_from_the_learned_potential_A": [[5.42, 0.55, 6.69], [2.71, 2.34, 7.27], [0.0, 4.89, 7.25], [1.36, 8.48, 7.22], [4.05, 8.47, 7.22], [5.42, 2.39, 7.15], [2.7, 4.7, 7.28], [2.71, 9.7, 7.4], [5.42, 7.28, 7.39], [2.71, 5.97, 8.56], [0.0, 1.54, 8.86], [5.42, 7.35, 9.94], [2.71, 9.76, 9.97], [4.06, 3.64, 9.94], [1.36, 3.64, 9.94], [2.71, 7.28, 9.88], [5.42, 0.03, 9.99], [0.0, 4.89, 9.98], [2.71, 2.39, 9.95], [0.0, 1.19, 11.38], [2.71, 6.1, 11.28], [2.71, 2.46, 12.68], [5.42, 4.92, 12.68], [1.35, 8.6, 12.68], [4.06, 8.6, 12.68], [0.0, 2.47, 12.68], [2.71, 4.9, 12.68], [2.71, 0.01, 12.68], [5.42, 7.36, 12.68], [2.71, 6.15, 14.03], [0.0, 1.23, 14.03], [0.0, 7.37, 15.39], [2.71, 0.0, 15.39], [4.06, 3.69, 15.39], [1.35, 3.69, 15.39], [2.71, 7.39, 15.39], [5.42, 9.82, 15.39], [0.0, 4.93, 15.39], [2.71, 2.44, 15.39], [0.0, 1.23, 16.74], [2.71, 6.15, 16.74], [2.71, 2.46, 18.1], [0.0, 4.92, 18.1], [1.35, 8.6, 18.1], [4.06, 8.6, 18.1], [0.0, 2.47, 18.1], [2.71, 4.9, 18.1], [2.71, 0.01, 18.1], [5.42, 7.36, 18.1], [2.71, 6.05, 19.53], [5.42, 1.16, 19.36], [5.41, 7.4, 20.93], [2.71, 9.69, 20.83], [4.05, 3.7, 20.82], [1.37, 3.7, 20.82], [2.71, 7.21, 20.94], [0.0, 9.79, 20.73], [0.0, 4.93, 20.79], [2.71, 2.44, 20.74], [0.0, 1.32, 21.94], [2.71, 5.9, 22.23], [2.71, 2.18, 23.39], [0.0, 5.16, 23.55], [1.35, 8.75, 24.34], [4.09, 8.74, 24.34], [5.42, 2.62, 23.18], [2.71, 4.85, 23.79], [2.72, 9.62, 23.21], [0.01, 7.63, 23.32], [5.42, 1.4, 24.63], [0.01, 8.16, 36.51], [0.01, 9.76, 35.35], [0.01, 8.11, 33.83], [0.01, 9.72, 32.43], [0.01, 8.11, 30.97], [0.01, 9.74, 29.49], [0.01, 8.1, 28.11], [0.02, 9.69, 26.59], [4.07, 5.7, 36.51], [4.08, 7.31, 35.35], [4.07, 5.65, 33.83], [4.07, 7.26, 32.43], [4.08, 5.66, 30.99], [4.08, 7.29, 29.5], [4.07, 5.66, 28.19], [4.04, 7.18, 26.62], [2.72, 8.16, 36.51], [2.72, 9.76, 35.35], [2.72, 8.11, 33.83], [2.72, 9.72, 32.43], [2.72, 8.11, 30.96], [2.72, 9.74, 29.46], [2.72, 8.13, 28.06], [2.72, 9.71, 26.51], [1.36, 5.7, 36.51], [1.37, 7.31, 35.35], [1.36, 5.65, 33.83], [1.36, 7.26, 32.43], [1.36, 5.66, 30.99], [1.37, 7.29, 29.5], [1.37, 5.66, 28.19], [1.41, 7.18, 26.62], [0.01, 3.24, 36.51], [0.01, 4.85, 35.35], [0.01, 3.19, 33.83], [0.01, 4.81, 32.43], [0.01, 3.18, 30.97], [0.01, 4.85, 29.54], [0.01, 3.21, 28.18], [0.01, 4.81, 26.73], [4.07, 0.79, 36.51], [4.08, 2.39, 35.35], [4.07, 0.73, 33.83], [4.07, 2.35, 32.43], [4.08, 0.72, 30.97], [4.07, 2.34, 29.52], [4.08, 0.74, 28.08], [4.05, 2.48, 26.68], [2.72, 3.24, 36.51], [2.72, 4.85, 35.35], [2.72, 3.19, 33.83], [2.72, 4.81, 32.43], [2.72, 3.18, 30.99], [2.72, 4.83, 29.5], [2.72, 3.21, 28.2], [2.72, 4.88, 25.64], [1.36, 0.79, 36.51], [1.37, 2.39, 35.35], [1.36, 0.73, 33.83], [1.36, 2.35, 32.43], [1.37, 0.72, 30.97], [1.38, 2.34, 29.52], [1.37, 0.74, 28.08], [1.4, 2.48, 26.68]], "relaxed_positions_A": [[5.42, 0.55, 6.69], [2.71, 2.34, 7.27], [0.0, 4.89, 7.25], [1.36, 8.48, 7.22], [4.05, 8.47, 7.22], [5.42, 2.39, 7.15], [2.7, 4.7, 7.28], [2.71, 9.7, 7.4], [5.42, 7.28, 7.39], [2.71, 5.97, 8.56], [0.0, 1.54, 8.86], [5.42, 7.35, 9.94], [2.71, 9.76, 9.97], [4.06, 3.64, 9.94], [1.36, 3.64, 9.94], [2.71, 7.28, 9.88], [5.42, 0.03, 9.99], [0.0, 4.89, 9.98], [2.71, 2.39, 9.95], [0.0, 1.19, 11.38], [2.71, 6.1, 11.28], [2.71, 2.46, 12.68], [5.42, 4.92, 12.68], [1.35, 8.6, 12.68], [4.06, 8.6, 12.68], [0.0, 2.47, 12.68], [2.71, 4.9, 12.68], [2.71, 0.01, 12.68], [5.42, 7.36, 12.68], [2.71, 6.15, 14.03], [0.0, 1.23, 14.03], [0.0, 7.37, 15.39], [2.71, 0.0, 15.39], [4.06, 3.69, 15.39], [1.35, 3.69, 15.39], [2.71, 7.39, 15.39], [5.42, 9.82, 15.39], [0.0, 4.93, 15.39], [2.71, 2.44, 15.39], [0.0, 1.23, 16.74], [2.71, 6.15, 16.74], [2.71, 2.46, 18.1], [0.0, 4.92, 18.1], [1.35, 8.6, 18.1], [4.06, 8.6, 18.1], [0.0, 2.47, 18.1], [2.71, 4.9, 18.1], [2.71, 0.01, 18.1], [5.42, 7.36, 18.1], [2.71, 6.06, 19.51], [5.42, 1.17, 19.38], [5.42, 7.42, 20.93], [2.71, 9.69, 20.8], [4.05, 3.71, 20.83], [1.38, 3.71, 20.83], [2.71, 7.21, 20.94], [0.0, 9.81, 20.75], [0.0, 4.94, 20.85], [2.71, 2.44, 20.76], [0.0, 1.34, 21.95], [2.71, 5.89, 22.21], [2.71, 2.19, 23.34], [0.01, 5.15, 23.49], [1.36, 8.75, 24.37], [4.08, 8.75, 24.37], [5.42, 2.63, 23.2], [2.72, 4.86, 23.77], [2.72, 9.63, 23.2], [0.01, 7.65, 23.36], [5.42, 1.37, 24.61], [0.01, 8.15, 36.53], [0.01, 9.75, 35.38], [0.01, 8.1, 33.85], [0.01, 9.71, 32.45], [0.01, 8.12, 31.0], [0.01, 9.73, 29.49], [0.01, 8.07, 28.11], [0.01, 9.65, 26.56], [4.08, 5.69, 36.53], [4.08, 7.29, 35.38], [4.08, 5.64, 33.85], [4.07, 7.25, 32.45], [4.07, 5.65, 31.01], [4.09, 7.29, 29.53], [4.08, 5.66, 28.22], [4.04, 7.15, 26.63], [2.72, 8.15, 36.53], [2.72, 9.75, 35.38], [2.72, 8.1, 33.85], [2.72, 9.71, 32.45], [2.72, 8.11, 30.99], [2.72, 9.76, 29.49], [2.72, 8.14, 28.05], [2.72, 9.65, 26.51], [1.37, 5.69, 36.53], [1.37, 7.29, 35.38], [1.37, 5.64, 33.85], [1.37, 7.25, 32.45], [1.37, 5.65, 31.01], [1.35, 7.29, 29.53], [1.36, 5.66, 28.22], [1.4, 7.14, 26.63], [0.01, 3.23, 36.53], [0.01, 4.84, 35.38], [0.01, 3.18, 33.85], [0.01, 4.8, 32.45], [0.01, 3.19, 30.99], [0.01, 4.85, 29.57], [0.01, 3.18, 28.15], [0.01, 4.78, 26.72], [4.08, 0.77, 36.53], [4.08, 2.38, 35.38], [4.08, 0.72, 33.85], [4.07, 2.34, 32.45], [4.08, 0.72, 31.0], [4.07, 2.32, 29.55], [4.07, 0.73, 28.07], [4.05, 2.45, 26.67], [2.72, 3.23, 36.53], [2.72, 4.84, 35.38], [2.72, 3.18, 33.85], [2.72, 4.8, 32.45], [2.72, 3.18, 31.02], [2.72, 4.82, 29.51], [2.72, 3.17, 28.23], [2.72, 4.83, 25.6], [1.37, 0.77, 36.53], [1.37, 2.38, 35.38], [1.37, 0.72, 33.85], [1.37, 2.34, 32.45], [1.36, 0.72, 31.0], [1.37, 2.32, 29.55], [1.37, 0.73, 28.07], [1.39, 2.45, 26.67]], "largest_force_eV_per_A": 0.022}, "notes_on_the_results": {"warnings": ["SrCu₂O₂'s bare levels, and so the dipole, are those of its partly filled plane, and may be far from a real surface's. So may the line-up, where the crystals hardly bond.", "The crystals have begun to react or mix, and the values include that. These atoms have lost at least half of their shortest bonds to their own crystal, and are bonded to the other: 1 W of WN (from N to O)."]}, "run_times": ["structure search with the learned potential PET-MAD and D3 (134 atoms): 164 s on 16 vCPUs (Intel Xeon).", "r²SCAN+rVV10 potentials and edges of a bulk crystal in our DFT code (10 atoms): 8 s on 16 vCPUs (Intel Xeon).", "HSE06 band edges of a bulk crystal in our DFT code (10 atoms): 11 s on 16 vCPUs (AMD EPYC).", "r²SCAN+rVV10 relaxation of a slab in our DFT code, 5 runs (64 to 134 atoms): 64 to 511 s each on 16 vCPUs (AMD EPYC, Intel Xeon).", "r²SCAN+rVV10 single point of a slab in our DFT code, 5 runs (64 to 134 atoms): 44 to 399 s each on 16 vCPUs (AMD EPYC, Intel Xeon)."]}